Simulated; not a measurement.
{"series": "Paramagnetic pairs with C on a site of N in β-Si₃N₄, at the charge -1", "what_changes": "its partner (a small v is a vacancy)", "about": "These values are gathered from the members' own records, and the series may have further members that aren't given here. A pair of members is compared in the methods that have both. The methods disagree on it if two put it in opposite orders, each by more than any stated margin, and it's otherwise too close to tell if one is within that margin. Signs are counted likewise. A percentage is null where the mean size is within the margin. Agreement between methods doesn't show that they're right.", "quantities": [{"quantity": "the principal hyperfine coupling of ¹⁴N, for the shell and along the axis where it's largest in HSE06, in MHz", "methods_and_checks": ["These are calculated by DFT in VASP, in HSE06, a dielectric-dependent PBE0, r²SCAN and PBEsol, all at HSE06's static structure, with no spin–orbit coupling. Even in the hybrids, a small isotropic part can be off by tens of per cent or more for that reason, as each record's tests on radicals show. Each cell has one k-point. For the same spin density a coupling goes as 1/S. Against measured couplings, HSE06's median error in size was 7% for nuclei other than transition-metal guests' own, which passed our check, and 39% for those, which missed it: d³ and d⁵ ions were too small, and the d⁷ and d⁸ ions of Co, Ni and Cu too large."], "members": [{"member": "B_Si, S = 1/2", "note": "on site 1 of N's 2 kinds (3 Si at a mean 1.73 Å in the crystal)", "HSE06": 11.9, "DD-PBE0": 11.8, "r²SCAN": 13.7, "PBEsol": 11.6}, {"member": "C_N, S = 1/2", "note": "on site 1 of N's 2 kinds (3 Si at a mean 1.73 Å in the crystal) and site 1 of N's 2 kinds (3 Si at a mean 1.73 Å in the crystal); never the lowest charge", "HSE06": 6.2, "DD-PBE0": 6.16, "r²SCAN": 7.21, "PBEsol": 6.2}, {"member": "H_i, S = 1/2", "note": "on site 2 of N's 2 kinds (3 Si at a mean 1.74 Å in the crystal); never the lowest charge", "HSE06": 61.6, "DD-PBE0": 61.7, "r²SCAN": 64.9, "PBEsol": 53.9}, {"member": "P_Si, S = 1/2", "note": "on site 2 of N's 2 kinds (3 Si at a mean 1.74 Å in the crystal); never the lowest charge", "HSE06": 110.0, "DD-PBE0": 110.0, "r²SCAN": 112.0, "PBEsol": 97.6}, {"member": "Si_N, S = 1/2", "note": "on site 1 of N's 2 kinds (3 Si at a mean 1.73 Å in the crystal) and site 1 of N's 2 kinds (3 Si at a mean 1.73 Å in the crystal); never the lowest charge", "HSE06": 48.8, "DD-PBE0": 48.7, "r²SCAN": 50.0, "PBEsol": 48.1}, {"member": "v_N, S = 1/2", "note": "on site 1 of N's 2 kinds (3 Si at a mean 1.73 Å in the crystal) and site 2 of N's 2 kinds (3 Si at a mean 1.74 Å in the crystal)", "HSE06": 40.4, "DD-PBE0": 40.5, "r²SCAN": 42.3, "PBEsol": 37.9}], "agreement": {"margin": 1.0, "all methods": {"on_each_member's_sign": {"agree": 6, "disagree": 0}, "on_each_pair's_order": {"agree": 15, "disagree": 0}}, "DD-PBE0 against HSE06": {"on_each_member's_sign": {"agree": 6, "disagree": 0}, "on_each_pair's_order": {"agree": 15, "disagree": 0}, "mean_difference": -0.00667, "mean_absolute_difference_as_percent_of_the_mean_size": 0.2, "mean_absolute_difference_in_changes_between_members_as_percent_of_their_mean_size": 0.2}, "r²SCAN against HSE06": {"on_each_member's_sign": {"agree": 6, "disagree": 0}, "on_each_pair's_order": {"agree": 15, "disagree": 0}, "mean_difference": 1.87, "mean_absolute_difference_as_percent_of_the_mean_size": 4.0, "mean_absolute_difference_in_changes_between_members_as_percent_of_their_mean_size": 2.1}, "PBEsol against HSE06": {"on_each_member's_sign": {"agree": 6, "disagree": 0}, "on_each_pair's_order": {"agree": 15, "disagree": 0}, "mean_difference": -3.93, "mean_absolute_difference_as_percent_of_the_mean_size": 8.5, "mean_absolute_difference_in_changes_between_members_as_percent_of_their_mean_size": 12.7}}}, {"quantity": "the principal hyperfine coupling of ²⁹Si, for the shell and along the axis where it's largest in HSE06, in MHz", "methods_and_checks": ["These are calculated by DFT in VASP, in HSE06, a dielectric-dependent PBE0, r²SCAN and PBEsol, all at HSE06's static structure, with no spin–orbit coupling. Even in the hybrids, a small isotropic part can be off by tens of per cent or more for that reason, as each record's tests on radicals show. Each cell has one k-point. For the same spin density a coupling goes as 1/S. Against measured couplings, HSE06's median error in size was 7% for nuclei other than transition-metal guests' own, which passed our check, and 39% for those, which missed it: d³ and d⁵ ions were too small, and the d⁷ and d⁸ ions of Co, Ni and Cu too large."], "members": [{"member": "B_Si, S = 1/2", "note": "on site 1 of N's 2 kinds (3 Si at a mean 1.73 Å in the crystal)", "HSE06": 45.8, "DD-PBE0": 45.7, "r²SCAN": 45.5, "PBEsol": 37.6}, {"member": "C_N, S = 1/2", "note": "on site 1 of N's 2 kinds (3 Si at a mean 1.73 Å in the crystal) and site 1 of N's 2 kinds (3 Si at a mean 1.73 Å in the crystal); never the lowest charge", "HSE06": 23.7, "DD-PBE0": 23.7, "r²SCAN": 22.7, "PBEsol": 18.9}, {"member": "H_i, S = 1/2", "note": "on site 2 of N's 2 kinds (3 Si at a mean 1.74 Å in the crystal); never the lowest charge", "HSE06": -138.0, "DD-PBE0": -137.0, "r²SCAN": -146.0, "PBEsol": -139.0}, {"member": "P_Si, S = 1/2", "note": "on site 2 of N's 2 kinds (3 Si at a mean 1.74 Å in the crystal); never the lowest charge", "HSE06": -103.0, "DD-PBE0": -103.0, "r²SCAN": -107.0, "PBEsol": -107.0}, {"member": "Si_N, S = 1/2", "note": "on site 1 of N's 2 kinds (3 Si at a mean 1.73 Å in the crystal) and site 1 of N's 2 kinds (3 Si at a mean 1.73 Å in the crystal); never the lowest charge", "HSE06": -127.0, "DD-PBE0": -127.0, "r²SCAN": -125.0, "PBEsol": -138.0}, {"member": "v_N, S = 1/2", "note": "on site 1 of N's 2 kinds (3 Si at a mean 1.73 Å in the crystal) and site 2 of N's 2 kinds (3 Si at a mean 1.74 Å in the crystal)", "HSE06": -959.0, "DD-PBE0": -960.0, "r²SCAN": -981.0, "PBEsol": -880.0}], "agreement": {"margin": 1.0, "all methods": {"on_each_member's_sign": {"agree": 6, "disagree": 0}, "on_each_pair's_order": {"agree": 14, "disagree": 0, "too_close_to_tell": 1}}, "DD-PBE0 against HSE06": {"on_each_member's_sign": {"agree": 6, "disagree": 0}, "on_each_pair's_order": {"agree": 15, "disagree": 0}, "mean_difference": -0.0167, "mean_absolute_difference_as_percent_of_the_mean_size": 0.2, "mean_absolute_difference_in_changes_between_members_as_percent_of_their_mean_size": 0.2}, "r²SCAN against HSE06": {"on_each_member's_sign": {"agree": 6, "disagree": 0}, "on_each_pair's_order": {"agree": 15, "disagree": 0}, "mean_difference": -5.55, "mean_absolute_difference_as_percent_of_the_mean_size": 2.7, "mean_absolute_difference_in_changes_between_members_as_percent_of_their_mean_size": 2.6}, "PBEsol against HSE06": {"on_each_member's_sign": {"agree": 6, "disagree": 0}, "on_each_pair's_order": {"agree": 14, "disagree": 0, "too_close_to_tell": 1}, "mean_difference": 8.33, "mean_absolute_difference_as_percent_of_the_mean_size": 7.7, "mean_absolute_difference_in_changes_between_members_as_percent_of_their_mean_size": 8.5}}}]}